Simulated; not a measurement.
{"subject": "Diffusion of W along the coincidence interface of Ru(0001) with two sheets of graphene", "series": ["Solutes and the host's own atoms diffusing along the coincidence interface of Ru(0001) with two sheets of graphene, in which the moving element changes", "Diffusion of W along interfaces of Ru (hcp), in which the liner or cap changes"], "method": "Plane-wave PAW r²SCAN+rVV10, at a cutoff of 450 eV, with no spin–orbit coupling, zero-point energy, tunnelling or entropy. The periodic cell has 155 sites and one defect, 9.7 Å from its images. Its size is fixed, as are the atoms at its second interface, 15.4 Å away through the Ru and 6.3 Å on the other side. The sheets were kept from sliding as a whole. The perfect crystal's cell has 96 sites, and meshes that are about as dense. A learned potential proposed the defect's forms and the hops between them, some of several atoms at once, from 4.5 Å into the Ru, where heights are negative, to 1.0 Å beyond the interface. The guest wasn't tried on the sites of the C or inside that, where it may lie lower. An optimiser of ours then relaxed on r²SCAN+rVV10's forces the forms that might be lowest, and the forms and saddles of the lowest routes, aiming at 0.03 eV/Å, on 6 k-points and with a Gaussian smearing of 0.25 eV. Those runs had no spin. Hops in which atoms pass from site to site in a ring round the cell were left out. Each relaxed hop was traced from end to end, in steps that move no atom by more than about 1 Å, so a short one may have no points but its ends and its top. No frequencies were calculated. Each energy is a single point on 31 k-points, with a search for lower electronic states, extrapolated from a smearing of 0.15 eV. There the program solves a few k-points and interpolates to the rest, and the search's trials take a coarser mesh. The other methods are such single points on r²SCAN+rVV10's deciding structures, on 31 k-points, scaled to their own volume of Ru: rev-vdW-DF2 (390 eV, lengths × 1.0054) and RPBE+D4 (390 eV, lengths × 1.0022). Lengths, charges and moments are r²SCAN+rVV10's. A route is a chain of hops that carries W on without end, at least partly along the named direction, and its migration barrier is its highest point over that defect's lowest form. A guest and its vacancy or extra atom travel together, within about half the cell's width, so routes on which they part are left out. Each activation energy counts from the lowest state in its own cell, so where the interface binds the mover it can have a higher one than the crystal and still carry more. An activation energy adds the cost of forming that defect from the lowest state of W in the same cell, with the host's atoms taken from or given to the perfect crystal.", "known_errors": "In random cases without a gap, a second search, twice as hard and on another potential, changed the easiest direction's value by 0.03 eV on average (2% of the mean value), and by over 0.1 eV in 4 of 32, and the other direction's by 0.02 eV on average (1% of the mean value), and by over 0.1 eV in 3 of 32. In tests, mostly of metals' grain boundaries, a new search in a cell of about twice the area changed the easiest direction's value by 0.15 eV on average (8% of the mean value), and by over 0.1 eV in 7 of 12, and the other direction's by 0.13 eV on average (6% of the mean value), and by over 0.1 eV in 3 of 11. One ordered boundary or interface at 0 K isn't a real one, which is more disordered and has many routes.", "lab_check": "This sort missed its lab check, of activation energies along wires' interfaces. Differences between liners or caps were off by 0.39 eV, or 128% of their measured size. Real liners and caps are often amorphous, and ours are crystals.", "clean_interface": {"method": "r²SCAN+rVV10", "surface_cells_of_wire_and_partner": [13, 16], "angle_between_their_shortest_lattice_vectors_deg": 13.9, "wire_strain_percent": 0, "partner_principal_strains_percent": [-1.0, -1.0], "wire_thickness_A": 15.4, "partner_thickness_A": 6.3, "wire_atoms_in_a_full_layer": 13, "wire_atoms_added_at_the_interface": 0, "wires_outer_layers": [{"atoms": 13, "spacing_from_the_partners_first_layer_A": 2.46}], "pairs_across_the_interface": {"Ru-C": {"shortest_A": 2.22, "within_2.66_A": {"pairs_per_nm2": 19.5, "mean_A": 2.38}}}, "work_of_separation_J_m2": 0.72, "work_of_parting_one_layer_within_the_wire_J_m2": 6.76, "found_by": "learned potentials' searches over translations and the number of the wire's atoms, with the lowest forms relaxed in r²SCAN+rVV10. The orientation and termination were chosen, and the interface was kept sharp."}, "doubts": ["Some of these results are doubtful; see the notes after them."], "in_the_perfect_crystal": [{"defect": "W on a site", "searched": {"PET-MAD": {"starts": 5, "forms": 1}, "r²SCAN+rVV10": {"forms": 1}}, "forms": [{"form": "A", "W": {"neighbours_A": {"Ru": [2.65, 2.65, 2.65, 2.65, 2.65, 2.65, 2.71, 2.71, 2.71, 2.71, 2.71, 2.71]}, "next_atom_beyond_those_A": 3.77, "Voronoi_volume_A3": 13.6, "from_the_nearest_Ru_site_A": 0.0, "Bader_charge_e": 0.91}, "over_the_lowest_form_eV": {"r²SCAN+rVV10": 0.0}}], "lowest_form_over_the_lowest_state_of_W_here_eV": {"r²SCAN+rVV10": 0.0, "rev-vdW-DF2": 0.0, "RPBE+D4": 0.0}}, {"defect": "W in place of Ru, with one Ru vacancy", "searched": {"PET-MAD": {"starts": 40, "forms": 14, "paths": 49}, "r²SCAN+rVV10": {"forms": 13, "paths": 5, "further_tops_looked_at": 9}}, "forms": [{"form": "A", "W": {"neighbours_A": {"Ru": [2.64, 2.64, 2.64, 2.65, 2.65, 2.65, 2.71, 2.71, 2.71, 2.72, 2.73, 2.73]}, "next_atom_beyond_those_A": 3.76, "Voronoi_volume_A3": 13.6, "from_the_nearest_Ru_site_A": 0.0, "Bader_charge_e": 0.93}, "emptiest_Ru_site_before_it_was_emptied": {"neighbours_A": {"Ru": [2.63, 2.63, 2.63, 2.63, 2.63, 2.63, 2.7, 2.7, 2.7, 2.7, 2.7, 2.7]}, "next_atom_beyond_those_A": 3.77, "Voronoi_volume_A3": 13.4}, "nearest_atom_to_that_site_now_A": 2.6, "W_to_that_A": 5.39, "over_the_lowest_form_eV": {"r²SCAN+rVV10": 0.0}}, {"form": "B", "W": {"neighbours_A": {"Ru": [2.62, 2.62, 2.63, 2.63, 2.67, 2.68, 2.68, 2.72, 2.72, 2.76, 2.76]}, "next_atom_beyond_those_A": 3.71, "Voronoi_volume_A3": 14.8, "from_the_nearest_Ru_site_A": 0.08, "Bader_charge_e": 0.89}, "emptiest_Ru_site_before_it_was_emptied": {"neighbours_A": {"Ru": [2.63, 2.63, 2.63, 2.63, 2.63, 2.63, 2.7, 2.7, 2.7, 2.7, 2.7, 2.7]}, "next_atom_beyond_those_A": 3.77, "Voronoi_volume_A3": 13.4}, "nearest_atom_to_that_site_now_A": 2.56, "W_to_that_A": 2.56, "over_the_lowest_form_eV": {"r²SCAN+rVV10": 0.03}}, {"form": "C", "W": {"neighbours_A": {"Ru": [2.64, 2.64, 2.64, 2.65, 2.65, 2.66, 2.71, 2.71, 2.72, 2.72, 2.72, 2.72]}, "next_atom_beyond_those_A": 3.77, "Voronoi_volume_A3": 13.6, "from_the_nearest_Ru_site_A": 0.01, "Bader_charge_e": 0.91}, "emptiest_Ru_site_before_it_was_emptied": {"neighbours_A": {"Ru": [2.63, 2.63, 2.63, 2.63, 2.63, 2.63, 2.7, 2.7, 2.7, 2.7, 2.7, 2.7]}, "next_atom_beyond_those_A": 3.77, "Voronoi_volume_A3": 13.4}, "nearest_atom_to_that_site_now_A": 2.59, "W_to_that_A": 6.31, "over_the_lowest_form_eV": {"r²SCAN+rVV10": 0.05}}, {"form": "D", "W": {"neighbours_A": {"Ru": [2.64, 2.64, 2.64, 2.65, 2.65, 2.65, 2.71, 2.71, 2.71, 2.71, 2.72, 2.72]}, "next_atom_beyond_those_A": 3.77, "Voronoi_volume_A3": 13.6, "from_the_nearest_Ru_site_A": 0.0, "Bader_charge_e": 0.91}, "emptiest_Ru_site_before_it_was_emptied": {"neighbours_A": {"Ru": [2.63, 2.63, 2.63, 2.63, 2.63, 2.63, 2.7, 2.7, 2.7, 2.7, 2.7, 2.7]}, "next_atom_beyond_those_A": 3.77, "Voronoi_volume_A3": 13.4}, "nearest_atom_to_that_site_now_A": 2.6, "W_to_that_A": 6.0, "over_the_lowest_form_eV": {"r²SCAN+rVV10": 0.07}}, {"form": "E", "W": {"neighbours_A": {"Ru": [2.64, 2.64, 2.64, 2.64, 2.65, 2.66, 2.72, 2.72, 2.72, 2.72, 2.72, 2.72]}, "next_atom_beyond_those_A": 3.76, "Voronoi_volume_A3": 13.6, "from_the_nearest_Ru_site_A": 0.01, "Bader_charge_e": 0.9}, "emptiest_Ru_site_before_it_was_emptied": {"neighbours_A": {"Ru": [2.63, 2.63, 2.63, 2.63, 2.63, 2.63, 2.7, 2.7, 2.7, 2.7, 2.7, 2.7]}, "next_atom_beyond_those_A": 3.77, "Voronoi_volume_A3": 13.4}, "nearest_atom_to_that_site_now_A": 2.6, "W_to_that_A": 3.76, "over_the_lowest_form_eV": {"r²SCAN+rVV10": 0.08}}, {"form": "F", "W": {"neighbours_A": {"Ru": [2.62, 2.62, 2.65, 2.65, 2.66, 2.67, 2.67, 2.7, 2.73, 2.75, 2.78]}, "next_atom_beyond_those_A": 3.69, "Voronoi_volume_A3": 14.7, "from_the_nearest_Ru_site_A": 0.07, "Bader_charge_e": 0.88}, "emptiest_Ru_site_before_it_was_emptied": {"neighbours_A": {"Ru": [2.63, 2.63, 2.63, 2.63, 2.63, 2.63, 2.7, 2.7, 2.7, 2.7, 2.7, 2.7]}, "next_atom_beyond_those_A": 3.77, "Voronoi_volume_A3": 13.4}, "nearest_atom_to_that_site_now_A": 2.59, "W_to_that_A": 2.63, "over_the_lowest_form_eV": {"r²SCAN+rVV10": 0.1}}], "lowest_form_over_the_lowest_state_of_W_here_eV": {"r²SCAN+rVV10": 3.0, "rev-vdW-DF2": 2.88, "RPBE+D4": 3.28}, "main_hops": [{"hop": 1, "between_forms": ["F", "F"], "atoms_that_move_A": [["W", 2.57]], "W_at_the_top": {"neighbours_A": {"Ru": [2.41, 2.45, 2.45, 2.5, 2.85, 2.85, 2.85, 2.85]}, "next_atom_beyond_those_A": 3.48, "Voronoi_volume_A3": 16.8, "Bader_charge_e": 0.91}, "top_over_its_two_ends_eV": {"r²SCAN+rVV10": [2.12, 2.12]}, "top_over_the_lowest_form_eV": {"r²SCAN+rVV10": 2.22}}, {"hop": 2, "between_forms": ["D", "A"], "atoms_that_move_A": [["Ru", 2.56]], "Ru_at_the_top": {"neighbours_A": {"Ru": [2.44, 2.44, 2.45, 2.45]}, "next_atom_beyond_those_A": 2.93, "Voronoi_volume_A3": 17.0, "Bader_charge_e": 0.08}, "top_over_its_two_ends_eV": {"r²SCAN+rVV10": [2.35, 2.42]}, "top_over_the_lowest_form_eV": {"r²SCAN+rVV10": 2.42}}, {"hop": 3, "between_forms": ["one that isn't listed", "A"], "atoms_that_move_A": [["Ru", 2.67]], "Ru_at_the_top": {"neighbours_A": {"Ru": [2.38, 2.44, 2.44, 2.53, 2.8, 2.8, 2.81, 2.81]}, "next_atom_beyond_those_A": 3.46, "Voronoi_volume_A3": 16.6, "Bader_charge_e": 0.09}, "top_over_the_lowest_form_eV": {"r²SCAN+rVV10": 2.45}}, {"hop": 4, "between_forms": ["one that isn't listed", "F"], "atoms_that_move_A": [["Ru", 2.67]], "Ru_at_the_top": {"neighbours_A": {"Ru": [2.4, 2.44, 2.44, 2.53, 2.79, 2.79, 2.82, 2.82]}, "next_atom_beyond_those_A": 3.43, "Voronoi_volume_A3": 16.6, "Bader_charge_e": 0.08}, "top_over_the_lowest_form_eV": {"r²SCAN+rVV10": 2.46}}, {"hop": 5, "between_forms": ["D", "E"], "atoms_that_move_A": [["Ru", 2.67]], "Ru_at_the_top": {"neighbours_A": {"Ru": [2.39, 2.43, 2.43, 2.54, 2.79, 2.8, 2.8, 2.81]}, "next_atom_beyond_those_A": 3.46, "Voronoi_volume_A3": 16.6, "Bader_charge_e": 0.09}, "top_over_its_two_ends_eV": {"r²SCAN+rVV10": [2.44, 2.43]}, "top_over_the_lowest_form_eV": {"r²SCAN+rVV10": 2.51}}], "lowest_route_in_any_direction": {"hops_in_a_repeat": 9, "repeat_A": 2.7, "highest_hop": 5, "migration_barrier_eV": {"r²SCAN+rVV10": 2.51, "rev-vdW-DF2": 2.39, "RPBE+D4": 2.44}}}, {"defect": "W as an interstitial, or on a site beside an interstitial Ru atom", "not_calculated": "The learned potential put this defect's forms, and any routes that it found, over 1 eV above another's."}], "at_the_interface": [{"defect": "W on a site", "searched": {"PET-MAD": {"starts": 26, "forms": 10}, "r²SCAN+rVV10": {"forms": 5}}, "forms": [{"form": "A", "W": {"height_A": -3.25, "neighbours_A": {"Ru": [2.58, 2.58, 2.58, 2.67, 2.67, 2.67, 2.71, 2.71, 2.71, 2.71, 2.71, 2.71]}, "next_atom_beyond_those_A": 3.75, "Voronoi_volume_A3": 13.4, "from_the_nearest_Ru_site_A": 0.05, "Bader_charge_e": 0.99}, "over_the_lowest_form_eV": {"r²SCAN+rVV10": 0.0}}, {"form": "B", "W": {"height_A": -3.24, "neighbours_A": {"Ru": [2.56, 2.59, 2.6, 2.67, 2.67, 2.68, 2.7, 2.71, 2.71, 2.71, 2.72, 2.72]}, "next_atom_beyond_those_A": 3.69, "Voronoi_volume_A3": 13.4, "from_the_nearest_Ru_site_A": 0.04, "Bader_charge_e": 0.98}, "over_the_lowest_form_eV": {"r²SCAN+rVV10": 0.06}}], "lowest_form_over_the_lowest_state_of_W_here_eV": {"r²SCAN+rVV10": 0.0, "rev-vdW-DF2": 0.0, "RPBE+D4": 0.0}}, {"defect": "W in place of Ru, with one Ru vacancy", "searched": {"PET-MAD": {"starts": 240, "forms": 209, "paths": 250}, "r²SCAN+rVV10": {"forms": 67, "paths": 17, "further_tops_looked_at": 23}}, "forms": [{"form": "A", "W": {"height_A": -3.24, "neighbours_A": {"Ru": [2.56, 2.58, 2.58, 2.67, 2.68, 2.68, 2.71, 2.71, 2.71, 2.72, 2.72, 2.72]}, "next_atom_beyond_those_A": 3.72, "Voronoi_volume_A3": 13.4, "from_the_nearest_Ru_site_A": 0.07, "Bader_charge_e": 0.98}, "emptiest_Ru_site_before_it_was_emptied": {"height_A": -1.18, "neighbours_A": {"C": [2.34, 2.4, 2.82, 2.95], "Ru": [2.6, 2.61, 2.62, 2.68, 2.69, 2.69, 2.7, 2.7, 2.74]}, "next_atom_beyond_those_A": 3.08, "Voronoi_volume_A3": 13.1}, "nearest_atom_to_that_site_now_A": 2.49, "W_to_that_A": 3.73, "over_the_lowest_form_eV": {"r²SCAN+rVV10": 0.0}}, {"form": "B", "W": {"height_A": -3.25, "neighbours_A": {"Ru": [2.57, 2.57, 2.61, 2.66, 2.66, 2.67, 2.69, 2.71, 2.72, 2.72, 2.72, 2.74]}, "next_atom_beyond_those_A": 3.7, "Voronoi_volume_A3": 13.5, "from_the_nearest_Ru_site_A": 0.03, "Bader_charge_e": 0.98}, "emptiest_Ru_site_before_it_was_emptied": {"height_A": -1.18, "neighbours_A": {"C": [2.34, 2.4, 2.82, 2.95], "Ru": [2.6, 2.61, 2.62, 2.68, 2.69, 2.69, 2.7, 2.7, 2.74]}, "next_atom_beyond_those_A": 3.08, "Voronoi_volume_A3": 13.1}, "nearest_atom_to_that_site_now_A": 2.5, "W_to_that_A": 4.61, "over_the_lowest_form_eV": {"r²SCAN+rVV10": 0.03}}, {"form": "C", "W": {"height_A": -3.23, "neighbours_A": {"Ru": [2.55, 2.58, 2.61, 2.68, 2.68, 2.68, 2.7, 2.71, 2.71, 2.72, 2.72, 2.73]}, "next_atom_beyond_those_A": 3.66, "Voronoi_volume_A3": 13.4, "from_the_nearest_Ru_site_A": 0.05, "Bader_charge_e": 0.97}, "emptiest_Ru_site_before_it_was_emptied": {"height_A": -1.18, "neighbours_A": {"C": [2.34, 2.4, 2.82, 2.95], "Ru": [2.6, 2.61, 2.62, 2.68, 2.69, 2.69, 2.7, 2.7, 2.74]}, "next_atom_beyond_those_A": 3.08, "Voronoi_volume_A3": 13.1}, "nearest_atom_to_that_site_now_A": 2.5, "W_to_that_A": 3.71, "over_the_lowest_form_eV": {"r²SCAN+rVV10": 0.04}}, {"form": "D", "W": {"height_A": -1.24, "neighbours_A": {"C": [2.48, 2.72, 2.85, 3.04, 3.1], "Ru": [2.55, 2.56, 2.57, 2.69, 2.7, 2.7, 2.72, 2.72, 2.75]}, "next_atom_beyond_those_A": 3.34, "Voronoi_volume_A3": 13.6, "from_the_nearest_Ru_site_A": 0.03, "Bader_charge_e": 0.93}, "emptiest_Ru_site_before_it_was_emptied": {"height_A": -1.22, "neighbours_A": {"C": [2.42, 2.67, 2.86, 3.04, 3.11], "Ru": [2.57, 2.57, 2.59, 2.69, 2.69, 2.7, 2.7, 2.7, 2.7]}, "next_atom_beyond_those_A": 3.38, "Voronoi_volume_A3": 13.5}, "nearest_atom_to_that_site_now_A": 2.52, "W_to_that_A": 4.7, "over_the_lowest_form_eV": {"r²SCAN+rVV10": 0.57}}, {"form": "E", "W": {"height_A": -1.26, "neighbours_A": {"Ru": [2.51, 2.55, 2.56, 2.66, 2.69, 2.74, 2.76, 2.76], "C": [2.79, 2.94, 3.0]}, "next_atom_beyond_those_A": 3.21, "Voronoi_volume_A3": 15.6, "from_the_nearest_Ru_site_A": 0.06, "Bader_charge_e": 0.84}, "emptiest_Ru_site_before_it_was_emptied": {"height_A": -1.22, "neighbours_A": {"C": [2.42, 2.67, 2.86, 3.04, 3.11], "Ru": [2.57, 2.57, 2.59, 2.69, 2.69, 2.7, 2.7, 2.7, 2.7]}, "next_atom_beyond_those_A": 3.38, "Voronoi_volume_A3": 13.5}, "nearest_atom_to_that_site_now_A": 2.53, "W_to_that_A": 2.65, "over_the_lowest_form_eV": {"r²SCAN+rVV10": 0.6}}, {"form": "F", "W": {"height_A": -1.24, "neighbours_A": {"C": [2.51, 2.74, 2.81, 3.09, 3.13], "Ru": [2.54, 2.56, 2.56, 2.69, 2.7, 2.7, 2.74, 2.76]}, "next_atom_beyond_those_A": 3.33, "Voronoi_volume_A3": 14.9, "from_the_nearest_Ru_site_A": 0.04, "Bader_charge_e": 0.88}, "emptiest_Ru_site_before_it_was_emptied": {"height_A": -1.26, "neighbours_A": {"Ru": [2.54, 2.54, 2.56, 2.67, 2.67, 2.7, 2.7, 2.7, 2.7], "C": [2.87, 2.95, 3.12]}, "next_atom_beyond_those_A": 3.19, "Voronoi_volume_A3": 14.4}, "nearest_atom_to_that_site_now_A": 2.5, "W_to_that_A": 2.67, "over_the_lowest_form_eV": {"r²SCAN+rVV10": 0.63}}, {"form": "G", "W": {"height_A": -1.25, "neighbours_A": {"C": [2.49, 2.75, 2.87, 3.05, 3.11], "Ru": [2.53, 2.54, 2.58, 2.66, 2.67, 2.75, 2.75, 2.79]}, "next_atom_beyond_those_A": 3.41, "Voronoi_volume_A3": 14.7, "from_the_nearest_Ru_site_A": 0.06, "Bader_charge_e": 0.89}, "emptiest_Ru_site_before_it_was_emptied": {"height_A": -1.27, "neighbours_A": {"C": [2.22, 2.72, 2.72, 2.72], "Ru": [2.55, 2.55, 2.55, 2.69, 2.69, 2.69, 2.7, 2.7, 2.7]}, "next_atom_beyond_those_A": 3.41, "Voronoi_volume_A3": 12.8}, "nearest_atom_to_that_site_now_A": 2.4, "W_to_that_A": 2.64, "over_the_lowest_form_eV": {"r²SCAN+rVV10": 0.68}}], "lowest_form_over_the_lowest_state_of_W_here_eV": {"r²SCAN+rVV10": 1.19, "rev-vdW-DF2": 1.17, "RPBE+D4": 1.35}, "main_hops": [{"hop": 1, "between_forms": ["F", "E"], "atoms_that_move_A": [["W", 2.62]], "W_at_the_top": {"height_A": -1.24, "neighbours_A": {"Ru": [2.34, 2.41, 2.47]}, "next_atom_beyond_those_A": 2.78, "Voronoi_volume_A3": 18.0, "Bader_charge_e": 0.8}, "top_over_its_two_ends_eV": {"r²SCAN+rVV10": [1.92, 1.95]}, "top_over_the_lowest_form_eV": {"r²SCAN+rVV10": 2.56}}, {"hop": 2, "between_forms": ["D", "one that isn't listed"], "atoms_that_move_A": [["Ru", 2.65]], "Ru_at_the_top": {"height_A": -1.03, "neighbours_A": {"C": [2.32, 2.45, 2.76], "Ru": [2.36, 2.48, 2.53, 2.89, 2.92]}, "next_atom_beyond_those_A": 2.96, "Voronoi_volume_A3": 16.7, "Bader_charge_e": 0.2, "moment_muB": 0.94}, "top_over_the_lowest_form_eV": {"r²SCAN+rVV10": 2.62}}, {"hop": 3, "between_forms": ["one that isn't listed", "one that isn't listed"], "atoms_that_move_A": [["Ru", 2.69]], "Ru_at_the_top": {"height_A": -1.06, "neighbours_A": {"C": [2.34, 2.48, 2.78], "Ru": [2.35, 2.46, 2.54, 2.87, 2.88]}, "next_atom_beyond_those_A": 3.0, "Voronoi_volume_A3": 16.7, "Bader_charge_e": 0.2, "moment_muB": 1.0}, "top_over_the_lowest_form_eV": {"r²SCAN+rVV10": 2.67}}, {"hop": 4, "between_forms": ["one that isn't listed", "one that isn't listed"], "atoms_that_move_A": [["Ru", 2.64]], "Ru_at_the_top": {"height_A": -1.05, "neighbours_A": {"C": [2.32, 2.45], "Ru": [2.37, 2.47, 2.51]}, "next_atom_beyond_those_A": 2.77, "Voronoi_volume_A3": 16.7, "Bader_charge_e": 0.2, "moment_muB": 0.96}, "top_over_the_lowest_form_eV": {"r²SCAN+rVV10": 2.68}}, {"hop": 5, "between_forms": ["G", "D"], "atoms_that_move_A": [["Ru", 2.61]], "Ru_at_the_top": {"height_A": -0.97, "neighbours_A": {"C": [2.15, 2.26, 2.49], "Ru": [2.38, 2.48, 2.52]}, "next_atom_beyond_those_A": 2.8, "Voronoi_volume_A3": 15.8, "Bader_charge_e": 0.24}, "top_over_its_two_ends_eV": {"r²SCAN+rVV10": [2.01, 2.12]}, "top_over_the_lowest_form_eV": {"r²SCAN+rVV10": 2.7}}], "lowest_route_along_[2-1-10]": {"hops_in_a_repeat": 18, "repeat_A": {"[2-1-10]": 6.74, "[01-10]": 7.01}, "highest_hop": 5, "migration_barrier_eV": {"r²SCAN+rVV10": 2.7, "rev-vdW-DF2": 2.49, "RPBE+D4": 2.76}}, "lowest_route_along_[01-10]": {"hops_in_a_repeat": 18, "repeat_A": {"[2-1-10]": 6.74, "[01-10]": 7.01}, "highest_hop": 5, "migration_barrier_eV": {"r²SCAN+rVV10": 2.7, "rev-vdW-DF2": 2.49, "RPBE+D4": 2.76}}}, {"defect": "W as an interstitial, or on a site beside an interstitial Ru atom", "not_calculated": "The learned potential put this defect's forms, and any routes that it found, over 1 eV above another's."}], "result": {"in the perfect crystal": {"carried_in_r²SCAN+rVV10_by": "W in place of Ru, with one Ru vacancy", "activation_energy_eV": {"r²SCAN+rVV10": 5.51, "rev-vdW-DF2": 5.26, "RPBE+D4": 5.72}}, "along [2-1-10]": {"carried_in_r²SCAN+rVV10_by": "W in place of Ru, with one Ru vacancy", "activation_energy_eV": {"r²SCAN+rVV10": 3.89, "rev-vdW-DF2": 3.66, "RPBE+D4": 4.11}}, "along [01-10]": {"carried_in_r²SCAN+rVV10_by": "W in place of Ru, with one Ru vacancy", "activation_energy_eV": {"r²SCAN+rVV10": 3.89, "rev-vdW-DF2": 3.66, "RPBE+D4": 4.11}}, "segregation_energy_eV_negative_if_bound": {"r²SCAN+rVV10": -0.4, "rev-vdW-DF2": -0.36, "RPBE+D4": -0.38}, "easiest_top_over_the_lowest_state_in_the_perfect_crystal_eV": {"r²SCAN+rVV10": 3.48, "rev-vdW-DF2": 3.29, "RPBE+D4": 3.72}, "easiest_direction_less_the_perfect_crystal_eV": {"r²SCAN+rVV10": -1.62, "rev-vdW-DF2": -1.61, "RPBE+D4": -1.61}, "agreement": "The methods agree on the sign. In r²SCAN+rVV10, rev-vdW-DF2 and RPBE+D4 the activation energy is lower along the interface. They span 0.01 eV, or 1% of the largest.", "with_the_segregation_energy_counted": {"about": "That difference plus the segregation energy is the change in the activation energy of the flux of W, while it's dilute and in equilibrium with the perfect crystal. A strongly bound one soon fills its sites, and then gains less.", "easiest_direction_less_the_perfect_crystal_eV": {"r²SCAN+rVV10": -2.02, "rev-vdW-DF2": -1.97, "RPBE+D4": -1.99}, "agreement": "The methods agree on the sign. In r²SCAN+rVV10, rev-vdW-DF2 and RPBE+D4 that flux has a lower activation energy along the interface. They span 0.05 eV, or 2% of the largest."}, "log10_rates": {"about": "The common logarithm of (kT/h) exp(−E/kT), per second, with that activation energy as E. The prefactor is assumed, and entropies and correlation are left out, so it may be off by a few powers of ten.", "at_100_C": {"easiest direction": {"r²SCAN+rVV10": -39.6, "rev-vdW-DF2": -36.5, "RPBE+D4": -42.6, "spread": 6.1}, "perfect crystal": {"r²SCAN+rVV10": -61.5, "rev-vdW-DF2": -58.2, "RPBE+D4": -64.4, "spread": 6.2}}, "at_400_C": {"easiest direction": {"r²SCAN+rVV10": -16.0, "rev-vdW-DF2": -14.3, "RPBE+D4": -17.6, "spread": 3.3}, "perfect crystal": {"r²SCAN+rVV10": -28.1, "rev-vdW-DF2": -26.2, "RPBE+D4": -29.7, "spread": 3.5}}}}, "structures": {"of": "W in place of Ru, with one Ru vacancy, at the interface, relaxed in r²SCAN+rVV10", "cell_A": [[9.4387, 2.3355, 0.0], [-6.7419, 7.0064, 0.0], [-5.3935, 1.557, 21.6788]], "interface_at_z_A": 10.84, "symbols": "C C C C C C C C C C C C C C C C C C C C C C C C C C C C C C C C Ru Ru Ru Ru Ru Ru Ru Ru Ru Ru Ru Ru Ru C C C C C C C C C C C C C C C C C C C C C C C C C C C C C C C C Ru Ru Ru Ru Ru Ru Ru Ru Ru Ru Ru Ru Ru Ru Ru Ru Ru Ru Ru Ru Ru Ru Ru Ru Ru Ru Ru Ru Ru Ru Ru Ru Ru Ru Ru Ru Ru Ru Ru Ru Ru Ru Ru Ru Ru Ru Ru Ru Ru Ru Ru Ru Ru Ru Ru Ru Ru Ru Ru Ru Ru Ru Ru Ru Ru Ru Ru Ru Ru Ru Ru Ru Ru Ru Ru Ru W", "lowest_form_A": [[-4.4, 7.6, 15.32], [-3.39, 8.57, 15.37], [-2.72, 5.85, 15.49], [-1.71, 6.82, 15.56], [-2.05, 8.18, 15.49], [-1.03, 9.15, 15.47], [-1.03, 4.09, 15.49], [-0.02, 5.06, 15.56], [-0.36, 6.43, 15.62], [0.66, 7.4, 15.56], [0.32, 8.76, 15.49], [-8.11, 7.4, 15.37], [0.65, 2.34, 15.32], [1.66, 3.31, 15.37], [1.33, 4.67, 15.49], [2.34, 5.65, 15.47], [2.0, 7.01, 15.49], [-6.42, 5.65, 15.37], [-6.76, 7.01, 15.32], [-5.75, 7.98, 15.28], [3.01, 2.92, 15.36], [4.02, 3.9, 15.39], [3.69, 5.26, 15.4], [-4.74, 3.9, 15.39], [-5.08, 5.26, 15.36], [-4.07, 6.24, 15.37], [5.37, 3.51, 15.4], [-3.05, 2.14, 15.39], [-3.39, 3.51, 15.4], [-2.38, 4.48, 15.47], [-1.71, 1.75, 15.36], [-0.7, 2.73, 15.37], [3.69, 4.09, 18.67], [-7.1, 4.09, 18.67], [-8.45, 6.44, 18.67], [-3.05, 1.76, 18.67], [-4.41, 4.09, 18.67], [-5.76, 6.43, 18.68], [-7.1, 8.77, 18.68], [-1.71, 4.09, 18.67], [-3.06, 6.42, 18.67], [-4.4, 8.76, 18.68], [1.0, 4.09, 18.67], [-0.36, 6.43, 18.65], [-1.71, 8.77, 18.67], [-4.39, 7.58, 11.88], [-3.05, 7.19, 12.2], [-2.71, 5.84, 12.26], [-1.37, 5.45, 12.43], [-2.04, 8.16, 12.24], [-0.7, 7.78, 12.44], [-1.03, 4.09, 12.22], [0.32, 3.72, 12.12], [-0.36, 6.42, 12.55], [0.99, 6.04, 12.43], [0.31, 8.75, 12.28], [-7.79, 6.03, 12.21], [0.65, 2.36, 11.87], [-4.74, 8.95, 11.83], [1.32, 4.69, 12.21], [2.66, 4.3, 11.92], [1.99, 7.01, 12.25], [-6.11, 4.3, 11.95], [-6.79, 7.0, 11.89], [-5.42, 6.62, 11.85], [3.02, 2.92, 11.84], [-2.38, 9.51, 11.94], [3.68, 5.26, 11.88], [-4.4, 2.53, 11.8], [-5.08, 5.25, 11.86], [-3.7, 4.87, 11.93], [5.38, 3.49, 11.89], [-9.46, 7.77, 12.0], [-3.37, 3.51, 11.9], [-2.03, 3.11, 12.08], [-1.71, 1.76, 12.02], [-7.12, 8.38, 11.9], [2.34, 4.87, 20.71], [0.99, 7.2, 20.7], [-9.8, 7.21, 20.71], [-4.4, 2.53, 20.73], [-5.76, 4.87, 20.71], [-7.1, 7.21, 20.72], [-1.71, 2.54, 20.72], [-3.05, 4.87, 20.71], [-4.4, 7.2, 20.72], [-5.75, 9.54, 20.71], [-0.36, 4.87, 20.71], [-1.71, 7.2, 20.71], [-3.05, 9.54, 20.72], [-0.36, 0.2, 1.17], [-1.71, 2.53, 1.18], [-3.05, 4.87, 1.16], [-4.4, 7.21, 1.18], [0.99, 2.53, 1.17], [-0.36, 4.87, 1.16], [-1.7, 7.2, 1.17], [3.69, 2.54, 1.17], [2.34, 4.87, 1.17], [0.99, 7.2, 1.17], [6.38, 2.54, 1.16], [5.04, 4.87, 1.16], [3.69, 7.2, 1.17], [7.73, 3.31, 3.29], [-3.05, 3.31, 3.3], [-4.4, 5.64, 3.29], [0.99, 0.98, 3.33], [-0.36, 3.31, 3.29], [-1.71, 5.65, 3.31], [-3.05, 7.99, 3.3], [2.35, 3.31, 3.29], [0.99, 5.64, 3.3], [-0.36, 7.98, 3.3], [5.04, 3.31, 3.32], [3.69, 5.65, 3.3], [2.35, 7.98, 3.29], [-7.11, 7.2, 5.44], [-1.7, 2.53, 5.45], [-3.06, 4.86, 5.43], [-4.39, 7.19, 5.44], [0.99, 2.54, 5.43], [-0.36, 4.86, 5.43], [-1.7, 7.2, 5.44], [3.68, 2.53, 5.44], [2.35, 4.87, 5.44], [0.99, 7.2, 5.44], [6.39, 2.54, 5.44], [5.04, 4.87, 5.44], [3.69, 7.21, 5.45], [-1.73, 1.02, 7.56], [-3.0, 3.29, 7.57], [-4.4, 5.63, 7.57], [-0.4, 3.31, 7.55], [-1.71, 5.64, 7.6], [-3.04, 7.99, 7.56], [2.36, 3.32, 7.56], [1.0, 5.62, 7.57], [-0.35, 7.98, 7.58], [5.04, 3.29, 7.58], [3.69, 5.67, 7.57], [2.33, 7.96, 7.57], [-7.13, 7.18, 9.64], [-3.05, 4.84, 9.63], [-4.37, 7.19, 9.63], [0.96, 2.56, 9.61], [-0.38, 4.83, 9.61], [-1.68, 7.24, 9.6], [3.68, 2.53, 9.66], [2.37, 4.86, 9.62], [0.98, 7.14, 9.59], [-0.33, 9.56, 9.63], [5.06, 4.86, 9.57], [-5.77, 4.88, 9.66], [-5.76, 7.98, 7.6]], "top_of_the_easiest_route_A": [[-4.4, 7.6, 15.32], [-3.39, 8.57, 15.37], [-2.72, 5.85, 15.49], [-1.71, 6.82, 15.56], [-2.05, 8.18, 15.49], [-1.03, 9.15, 15.47], [-1.03, 4.09, 15.49], [-0.02, 5.06, 15.56], [-0.36, 6.43, 15.62], [0.66, 7.4, 15.56], [0.32, 8.76, 15.49], [-8.11, 7.4, 15.37], [0.65, 2.34, 15.32], [1.66, 3.31, 15.37], [1.33, 4.67, 15.49], [2.34, 5.65, 15.47], [2.0, 7.01, 15.49], [-6.42, 5.65, 15.37], [-6.76, 7.01, 15.32], [-5.75, 7.98, 15.28], [3.01, 2.92, 15.36], [4.02, 3.9, 15.39], [3.69, 5.26, 15.4], [-4.74, 3.9, 15.39], [-5.08, 5.26, 15.36], [-4.07, 6.24, 15.37], [5.37, 3.51, 15.4], [-3.05, 2.14, 15.39], [-3.39, 3.51, 15.4], [-2.38, 4.48, 15.47], [-1.71, 1.75, 15.36], [-0.7, 2.73, 15.37], [3.69, 4.09, 18.67], [-7.1, 4.09, 18.67], [-8.45, 6.44, 18.67], [-3.05, 1.76, 18.67], [-4.41, 4.09, 18.67], [-5.76, 6.43, 18.68], [-7.1, 8.77, 18.68], [-1.71, 4.09, 18.67], [-3.06, 6.42, 18.67], [-4.4, 8.76, 18.68], [1.0, 4.09, 18.67], [-0.36, 6.43, 18.65], [-1.71, 8.77, 18.67], [-4.38, 7.59, 11.87], [-3.05, 7.2, 12.21], [-2.72, 5.84, 12.26], [-1.37, 5.46, 12.41], [-2.05, 8.16, 12.28], [-0.7, 7.8, 12.45], [-1.01, 4.12, 12.15], [0.33, 3.74, 12.12], [-0.36, 6.44, 12.53], [0.99, 6.05, 12.41], [0.3, 8.77, 12.25], [-7.8, 6.04, 12.16], [0.66, 2.38, 11.85], [-4.74, 8.97, 11.89], [1.33, 4.69, 12.28], [2.67, 4.3, 12.07], [1.98, 7.03, 12.21], [-6.11, 4.31, 11.97], [-6.79, 7.02, 11.86], [-5.42, 6.63, 11.83], [3.01, 2.93, 11.98], [-2.38, 9.52, 12.01], [3.68, 5.27, 11.98], [-4.42, 2.53, 11.71], [-5.09, 5.26, 11.86], [-3.71, 4.88, 11.94], [5.37, 3.49, 11.89], [-9.47, 7.78, 11.94], [-3.38, 3.53, 11.79], [-2.02, 3.14, 11.88], [-1.71, 1.77, 11.84], [-7.1, 8.39, 11.83], [2.34, 4.88, 20.71], [0.99, 7.22, 20.7], [-9.8, 7.22, 20.72], [-4.4, 2.54, 20.72], [-5.75, 4.88, 20.72], [-7.1, 7.22, 20.72], [-1.71, 2.55, 20.72], [-3.06, 4.88, 20.71], [-4.4, 7.21, 20.71], [-5.75, 9.55, 20.72], [-0.36, 4.88, 20.71], [-1.71, 7.21, 20.7], [-3.05, 9.55, 20.72], [-0.36, 0.22, 1.17], [-1.71, 2.56, 1.17], [-3.05, 4.89, 1.17], [-4.4, 7.23, 1.17], [0.99, 2.56, 1.17], [-0.36, 4.89, 1.17], [-1.71, 7.23, 1.17], [3.69, 2.56, 1.16], [2.34, 4.89, 1.18], [0.99, 7.23, 1.17], [6.38, 2.56, 1.17], [5.03, 4.89, 1.18], [3.69, 7.22, 1.16], [7.73, 3.35, 3.31], [-3.06, 3.34, 3.3], [-4.4, 5.68, 3.3], [0.99, 1.01, 3.3], [-0.36, 3.34, 3.31], [-1.71, 5.68, 3.3], [-3.05, 8.02, 3.3], [2.34, 3.35, 3.32], [0.99, 5.68, 3.29], [-0.36, 8.02, 3.3], [5.03, 3.35, 3.31], [3.69, 5.68, 3.3], [2.33, 8.02, 3.3], [-7.11, 7.25, 5.44], [-1.7, 2.58, 5.43], [-3.06, 4.9, 5.43], [-4.39, 7.26, 5.42], [1.0, 2.58, 5.45], [-0.35, 4.9, 5.43], [-1.71, 7.26, 5.43], [3.69, 2.58, 5.45], [2.34, 4.92, 5.46], [0.99, 7.24, 5.44], [6.38, 2.58, 5.44], [5.02, 4.92, 5.45], [3.69, 7.26, 5.39], [-1.71, 1.02, 7.57], [-3.07, 3.32, 7.57], [-4.39, 5.69, 7.54], [-5.75, 8.03, 7.53], [-0.35, 3.36, 7.57], [-1.7, 5.69, 7.55], [-3.05, 8.02, 7.56], [2.36, 3.4, 7.6], [1.01, 5.67, 7.59], [-0.37, 8.03, 7.56], [5.02, 3.39, 7.61], [3.69, 5.7, 7.55], [2.34, 8.02, 7.55], [-7.06, 7.24, 9.59], [-1.72, 2.56, 9.66], [-4.39, 7.28, 9.6], [0.96, 2.56, 9.6], [-0.39, 4.9, 9.63], [-1.68, 7.24, 9.58], [3.73, 2.46, 9.69], [3.7, 4.83, 9.87], [0.97, 7.24, 9.59], [-0.33, 9.57, 9.64], [-5.73, 5.0, 9.62], [-3.07, 4.87, 9.56]]}, "notes_on_the_results": {"doubts": ["For W on a site, at the interface: in RPBE+D4, the program warns that its dispersion energy in the cell without the defect may not compare with other structures'.", "For W on a site, at the interface: in RPBE+D4, the program warns that its dispersion energy at its lowest form may not compare with other structures'.", "For W in place of Ru, with one Ru vacancy, at the interface: in RPBE+D4, the program warns that its dispersion energy in the cell without the defect may not compare with other structures'.", "For W in place of Ru, with one Ru vacancy, at the interface: in RPBE+D4, the program warns that its dispersion energy at its lowest form may not compare with other structures'.", "For W in place of Ru, with one Ru vacancy, at the interface: in RPBE+D4, the program warns that its dispersion energy at its highest point along [2-1-10] may not compare with other structures'.", "For W in place of Ru, with one Ru vacancy, at the interface: in RPBE+D4, the program warns that its dispersion energy at its highest point along [01-10] may not compare with other structures'."]}, "run_times": ["r²SCAN+rVV10 stresses of the perfect crystal, for its lattice, in the DFT code (2 atoms): 25 s on 16 vCPUs (AMD EPYC).", "search for forms and paths on the learned potential PET-MAD, 20 runs (95 to 155 atoms): 2 to 2,478 s each on 8 vCPUs (AMD EPYC, Intel Xeon).", "search for forms and paths on the learned potential PET-MAD, 2 runs (154 to 156 atoms): 1,412 to 7,173 s each on 16 vCPUs (AMD EPYC, Intel Xeon).", "force constants on the learned potential PET-MAD, from which DFT's optimiser starts, 18 runs (154 to 155 atoms): 46 to 607 s each on 8 vCPUs (AMD EPYC, Intel Xeon).", "r²SCAN+rVV10 relaxations of forms, paths and saddles in the DFT code, 19 runs (154 to 155 atoms): 17 to 284 s each on one H100.", "r²SCAN+rVV10 single point, with a search for lower electronic states, in the DFT code, 14 runs (154 to 155 atoms): 61 to 88 s each on one H100.", "rev-vdW-DF2 stresses of the perfect crystal, for its lattice, in the DFT code (2 atoms): 16 s on 16 vCPUs (AMD EPYC).", "rev-vdW-DF2 single point, with a search for lower electronic states, in the DFT code, 7 runs (154 to 155 atoms): 25 to 50 s each on one H100.", "RPBE+D4 stresses of the perfect crystal, for its lattice, in the DFT code (2 atoms): 14 s on 16 vCPUs (AMD EPYC).", "RPBE+D4 single point, with a search for lower electronic states, in the DFT code, 5 runs (154 to 155 atoms): 23 to 39 s each on one H100.", "RPBE+D4 single point, with a search for lower electronic states, in the DFT code (155 atoms): 384 s on 16 vCPUs (Intel Xeon 6975P-C).", "r²SCAN+rVV10 single point, with a search for lower electronic states, in the DFT code (155 atoms): 83 s on one H200.", "RPBE+D4 single point, with a search for lower electronic states, in the DFT code (155 atoms): 35 s on one H200.", "r²SCAN+rVV10 relaxations of forms, paths and saddles in the DFT code, 22 runs (95 to 96 atoms): 189 to 1,177 s each on 8 vCPUs (AMD EPYC 9755).", "r²SCAN+rVV10 single point, with a search for lower electronic states, in the DFT code, 13 runs (95 to 96 atoms): 656 to 1,865 s each on 8 vCPUs (AMD EPYC, AMD EPYC 9755).", "rev-vdW-DF2 single point, with a search for lower electronic states, in the DFT code, 6 runs (95 to 96 atoms): 323 to 695 s each on 8 vCPUs (AMD EPYC, AMD EPYC 9755).", "RPBE+D4 single point, with a search for lower electronic states, in the DFT code, 6 runs (95 to 96 atoms): 285 to 712 s each on 8 vCPUs (AMD EPYC, AMD EPYC 9755)."]}